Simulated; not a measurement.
{"series": "Light impurities in V, at vacancies", "what_changes": "the guest", "about": "These values are gathered from the members' own records, and the series may have further members that aren't given here. A pair of members is compared in the methods that have both. The methods disagree on it if two put it in opposite orders, each by more than any stated margin, and it's otherwise too close to tell if one is within that margin. Signs are counted likewise. A percentage is null where the mean size is within the margin. Agreement between methods doesn't show that they're right.", "quantities": [{"quantity": "the static solution energy from the guest's element, with the removed atom going to its own pure element, in eV", "methods_and_checks": [{"for": ["H"], "about": "Calculated in VASP, in an ideal crystal, at r²SCAN's structures, which began from learned potentials' searches. The other methods are single points. A check against measurements of hydrogen in metals met our marks for the heats of solution, solubilities and vacancies' binding or dissociation energies."}, {"for": ["B", "C", "N", "O"], "about": "Calculated in VASP, in an ideal crystal, at r²SCAN's structures, which began from learned potentials' searches. The other methods are single points. A check against measurements of B, C, N or O in metals missed our marks for the heats of solution."}, {"for": ["F", "Cl"], "about": "Calculated in VASP, in an ideal crystal, at r²SCAN's structures, which began from learned potentials' searches. The other methods are single points. We found no sound measurement for this sort of guest and host, so these values are unchecked."}], "members": [{"member": "H", "note": "The guest's element is taken as H₂ gas. Its own record lists a doubt.", "r²SCAN": 1.81, "r²SCAN+rVV10": 1.86, "PBEsol": 1.68, "RPBE": 1.81}, {"member": "B", "note": "The guest's element is taken as α-rhombohedral B. Its own record lists a doubt.", "r²SCAN": 0.32, "r²SCAN+rVV10": 0.3, "PBEsol": 0.26, "RPBE": 0.46}, {"member": "C", "note": "The guest's element is taken as diamond, which is not its standard state. Its own record lists a doubt.", "r²SCAN": 0.99, "r²SCAN+rVV10": 1.08, "PBEsol": 1.15, "RPBE": 1.02}, {"member": "N", "note": "The guest's element is taken as N₂ gas. The guest is hardly bound, or repelled, at the places tried near that vacancy, and one further off may bind it more. Its own record lists a doubt.", "r²SCAN": -0.52, "r²SCAN+rVV10": -0.57, "PBEsol": -0.58, "RPBE": -0.03}, {"member": "O", "note": "The guest's element is taken as O₂ gas. Its own record lists a doubt.", "r²SCAN": -2.57, "r²SCAN+rVV10": -2.61, "PBEsol": -2.47, "RPBE": -1.93}, {"member": "F", "note": "The guest's element is taken as F₂ gas. Its own record lists a doubt.", "r²SCAN": -1.19, "r²SCAN+rVV10": -1.21, "PBEsol": -0.92, "RPBE": -0.61}, {"member": "Cl", "note": "The guest's element is taken as Cl₂ gas. Its own record lists a doubt.", "r²SCAN": 0.96, "r²SCAN+rVV10": 0.79, "PBEsol": 0.75, "RPBE": 1.5}], "agreement": {"margin": 0.03, "all methods": {"on_each_member's_sign": {"agree": 6, "disagree": 0, "too_close_to_tell": 1}, "on_each_pair's_order": {"agree": 20, "disagree": 1}}, "r²SCAN+rVV10 against r²SCAN": {"on_each_member's_sign": {"agree": 7, "disagree": 0}, "on_each_pair's_order": {"agree": 20, "disagree": 0, "too_close_to_tell": 1}, "mean_difference": -0.0229, "mean_absolute_difference_as_percent_of_the_mean_size": 5.3, "mean_absolute_difference_in_changes_between_members_as_percent_of_their_mean_size": 5.3}, "PBEsol against r²SCAN": {"on_each_member's_sign": {"agree": 7, "disagree": 0}, "on_each_pair's_order": {"agree": 20, "disagree": 0, "too_close_to_tell": 1}, "mean_difference": 0.01, "mean_absolute_difference_as_percent_of_the_mean_size": 11.8, "mean_absolute_difference_in_changes_between_members_as_percent_of_their_mean_size": 11.5}, "RPBE against r²SCAN": {"on_each_member's_sign": {"agree": 6, "disagree": 0, "too_close_to_tell": 1}, "on_each_pair's_order": {"agree": 20, "disagree": 0, "too_close_to_tell": 1}, "mean_difference": 0.346, "mean_absolute_difference_as_percent_of_the_mean_size": 28.9, "mean_absolute_difference_in_changes_between_members_as_percent_of_their_mean_size": 18.0}}}, {"quantity": "the static binding energy of an interstitial guest to the vacancy, positive where they attract, in eV", "methods_and_checks": [{"for": ["H"], "about": "Calculated in VASP, in an ideal crystal, at r²SCAN's structures, which began from learned potentials' searches. The other methods are single points. A check against measurements of hydrogen in metals met our marks for the heats of solution, solubilities and vacancies' binding or dissociation energies."}, {"for": ["B", "C", "N", "O"], "about": "Calculated in VASP, in an ideal crystal, at r²SCAN's structures, which began from learned potentials' searches. The other methods are single points. A check against measurements of B, C, N or O in metals missed our marks for the heats of solution."}, {"for": ["F", "Cl"], "about": "Calculated in VASP, in an ideal crystal, at r²SCAN's structures, which began from learned potentials' searches. The other methods are single points. We found no sound measurement for this sort of guest and host, so these values are unchecked."}], "members": [{"member": "H", "note": "Its own record lists a doubt.", "r²SCAN": 0.33, "r²SCAN+rVV10": 0.34, "PBEsol": 0.38, "RPBE": 0.33}, {"member": "B", "note": "Its own record lists a doubt.", "r²SCAN": 2.31, "r²SCAN+rVV10": 2.45, "PBEsol": 2.51, "RPBE": 2.07}, {"member": "C", "note": "Its own record lists a doubt.", "r²SCAN": 0.36, "r²SCAN+rVV10": 0.38, "PBEsol": 0.39, "RPBE": 0.33}, {"member": "N", "note": "The guest is hardly bound, or repelled, at the places tried near that vacancy, and one further off may bind it more. Its own record lists a doubt.", "r²SCAN": -0.15, "r²SCAN+rVV10": -0.14, "PBEsol": -0.08, "RPBE": -0.05}, {"member": "O", "note": "Its own record lists a doubt.", "r²SCAN": 0.37, "r²SCAN+rVV10": 0.38, "PBEsol": 0.47, "RPBE": 0.47}, {"member": "F", "note": "Its own record lists a doubt.", "r²SCAN": 1.28, "r²SCAN+rVV10": 1.31, "PBEsol": 1.45, "RPBE": 1.4}, {"member": "Cl", "note": "Its own record lists a doubt.", "r²SCAN": 2.38, "r²SCAN+rVV10": 2.48, "PBEsol": 2.53, "RPBE": 2.32}], "agreement": {"margin": 0.03, "all methods": {"on_each_member's_sign": {"agree": 7, "disagree": 0}, "on_each_pair's_order": {"agree": 18, "disagree": 0, "too_close_to_tell": 3}}, "r²SCAN+rVV10 against r²SCAN": {"on_each_member's_sign": {"agree": 7, "disagree": 0}, "on_each_pair's_order": {"agree": 18, "disagree": 0, "too_close_to_tell": 3}, "mean_difference": 0.0457, "mean_absolute_difference_as_percent_of_the_mean_size": 4.5, "mean_absolute_difference_in_changes_between_members_as_percent_of_their_mean_size": 4.7}, "PBEsol against r²SCAN": {"on_each_member's_sign": {"agree": 7, "disagree": 0}, "on_each_pair's_order": {"agree": 18, "disagree": 0, "too_close_to_tell": 3}, "mean_difference": 0.11, "mean_absolute_difference_as_percent_of_the_mean_size": 10.7, "mean_absolute_difference_in_changes_between_members_as_percent_of_their_mean_size": 6.7}, "RPBE against r²SCAN": {"on_each_member's_sign": {"agree": 7, "disagree": 0}, "on_each_pair's_order": {"agree": 19, "disagree": 0, "too_close_to_tell": 2}, "mean_difference": -0.00143, "mean_absolute_difference_as_percent_of_the_mean_size": 9.1, "mean_absolute_difference_in_changes_between_members_as_percent_of_their_mean_size": 12.3}}}]}